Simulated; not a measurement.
{"formula": "Ba5Sn2P6", "space_group": "Pbam", "property": "orbital make-up of the electronic states", "method": {"name": "r²SCAN+rVV10, with Löwdin's projections of the states", "program": "our DFT code", "known_error": "In our tests on 61 crystals, our DFT code and VASP agreed within 0.05 eV on a centre and 1 point on a share nine times in ten, but another choice of orbitals often changes a share by 10 to 60% of itself, and typically moves a centre by 0.1 eV, or by 0.3 for an early metal's d and 0.7 for a metal's p."}, "notes": ["Our DFT code projects the states on free atoms' orbitals, made orthogonal by Löwdin's method, and our own script averages over energy, so counts and shares are approximate.", "A shell's centre is the mean energy of the middle 80% of its filled states, over all its element's atoms, and its marks are the means around their 10% and 90% points. Its count includes its share of the bonds, so a formally empty shell has one too.", "Energies are from the valence-band top, and states are counted down to −17 eV. A shell may have gaps between its marks, so its centre is a mean and needn't be a level. Weight in a distant band can pull a mark far out, and the centre too.", "The shares of the highest filled and the lowest empty state are means over any states that are degenerate with them. Those within 0.3 eV can differ, since a flatter band nearby can outweigh that state.", "The rest of the states lies in shells that aren't named, such as most elements' outer s, or in no orbital, as between the atoms. Most metals' empty p shells aren't projected on, so their neighbours' counts and shares take in part of that weight.", "The empty d shell of Ba is projected on for the shares, and not for the counts.", "The d shell of Ba is wide enough to take in part of the neighbours' states, so its weight in the filled states can be too high.", "These states are calculated without spin–orbit coupling, which would split Ba 5p and Sn 5p."], "caution": "The crystal's structure or ground state is in some doubt; see the notes after the results.", "values": {"filled_shells": {"Ba 5p": {"electrons_per_atom": 6.0, "centre_eV": -13.06, "lower_mark_eV": -13.5, "upper_mark_eV": -12.1}, "Sn 5s": {"electrons_per_atom": 1.3, "centre_eV": -7.99, "lower_mark_eV": -11.1, "upper_mark_eV": -5.5}, "Sn 5p": {"electrons_per_atom": 2.4, "centre_eV": null, "lower_mark_eV": null, "upper_mark_eV": -2.1}, "P 3p": {"electrons_per_atom": 4.4, "centre_eV": -1.61, "lower_mark_eV": -4.3, "upper_mark_eV": -0.5}}, "shares_within_0.3_eV_of_the_valence_band_top_percent": {"P 3p": 84, "Ba 5d": 10, "the rest": 5}, "shares_within_0.3_eV_of_the_conduction_band_bottom_percent": {"Ba 5d": 34, "P 3p": 24, "Sn 5s": 13, "Sn 5p": 13, "the rest": 15}, "shares_of_the_highest_filled_state_percent": {"P 3p": 91, "Ba 5d": 4, "Sn 5p": 1, "the rest": 4}, "shares_of_the_lowest_empty_state_percent": {"Ba 5d": 37, "P 3p": 20, "Sn 5s": 13, "Sn 5p": 10, "the rest": 19}}, "structure": {"cell": {"a": 12.812, "b": 14.532, "c": 4.243}, "sites": [["Ba", "2a", 0, 0, 0], ["Ba", "4g", 0.1182, 0.2385, 0], ["Ba", "4g", 0.1241, 0.5707, 0], ["Sn", "4h", 0.2188, 0.8991, 0.5], ["P", "4g", 0.1426, 0.8128, 0], ["P", "4h", 0.085, 0.3971, 0.5], ["P", "4h", 0.1753, 0.0695, 0.5]], "relaxed_in": "r²SCAN+rVV10", "starting_structure": "a guess, made by putting other elements into another crystal's structure, and relaxing or resizing it with learned potentials"}, "ground_state": {"method": "r²SCAN+rVV10", "program": "our DFT code", "energy_above_hull_meV_per_atom": 8, "magnetic_order": "none"}, "notes_on_the_results": {"notes": ["Part of Sn 5p lies far down, among the s bands, which pull its lower mark down to −10.1 eV, and can pull its centre too, which comes out at −4.37 eV, so neither is given as a value.", "The highest energy at which Ba 5p holds most of the states is −12.56 eV, and the next band begins 1.35 eV above that.", "The remaining notes are on the crystal's structure and ground state.", "In r²SCAN+rVV10, a gap as narrow as this crystal's is often half the real one, or less."]}, "run_times": {"this_property": ["Our DFT code, r²SCAN+rVV10 single point with density of states, 2 runs (26 atoms, 63 k-points, 260-point k-mesh for the density of states): 78 to 88 s each on 16 vCPUs (AMD EPYC).", "Of these, the runs added for the analysis of the shells (methods run: r²SCAN+rVV10) used 21 vCPU-minutes.", "Of these, the runs added for the analysis of the band edges (methods run: r²SCAN+rVV10) used 23 vCPU-minutes.", "A calculation may also rest on runs that weren't added for it."]}}